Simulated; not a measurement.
{"material": "P-3m1 MgO₂H₂(0001) on P4/nmm Bi₂OS₂(001)", "family": "junctions of semiconductors and insulators", "design": {"substrate": "Bi2OS2", "film": "MgO2H2", "fit": 1}, "method": "One abrupt interface between two stoichiometric slabs in vacuum, at 0 K, with the film strained to the substrate. Indices are on the axes of each space group's standard setting. Each crystal was relaxed beforehand in r²SCAN+rVV10 in VASP. The learned potential PET-MAD ranked its faces and endings, and with D3 chose the arrangement, and but for magnetic metals and some other magnets set the film's thinning and inner displacements and each slab's far face, which DFT holds as they are. r²SCAN+rVV10 in our DFT code (PAW, 480 eV, dipole correction) relaxed up to 6 Å on each side of the interface, and the same atoms of each slab alone, for up to three pairs of endings. The values are those of the pair with the highest work of separation less the cost of its two cuts, which is the potential's less what the bare slabs gain in DFT. Band edges are those of the unstrained bulk crystals in HSE06, plus any spin–orbit shift, lined up by the atoms' potentials in each slab's middle, and followed to the interface along any field there. The spin–orbit shifts of Bi₂OS₂ are HSE06's own, on that build. They're how far the whole zone's edges move, against the mean potential, when the coupling is turned on.", "check_against_measurements": {"summary": "The valence offsets were compared with published measurements on 103 pairs, whatever face was measured, and the conduction offsets on 40, many of them derived from measured gaps. They were 0.91 and 0.93 eV off (root mean square). Half of the valence offsets were within 0.38 eV, but 19 missed by over 1 eV, and the worst by 3.9 eV. Sorted afterwards, those with a face that is said to be made neutral by a partly filled plane, or with a warning of a field, did no better than predicting no change, and those with a gap of over 6 eV were about 1.2 eV off. The work and the dipole are unchecked. About a fifth of the library was added after this comparison: most of its magnets, ordered alloys and semimetals, every crystal of over 24 atoms, and those with Pr, Nd or a noble gas.", "properties": {"valence offset": {"bar": "missed, with a mean error in a change of 0.92 eV, against a bar of 0.35 and 1.76 for predicting no change", "least_change_taken_as_resolved": "0.95 eV"}, "conduction offset": {"bar": "missed, with a mean error in a change of 0.70 eV, against a bar of 0.35 and 1.42 for predicting no change", "least_change_taken_as_resolved": "0.95 eV"}}}, "warnings": ["Nothing tests how far the two crystals would react in time, or whether this interface could be grown. Other faces, endings or oxygen contents can give very different values."], "caution": "Some of these results are doubtful; see the notes after them.", "substrate": {"formula": "Bi2OS2", "space_group": "P4/nmm", "lattice_lengths_A": [3.951, 3.951, 13.92], "face": "(001)", "cells_in_the_ending": 1, "outer_planes_before_relaxing": "S, Bi at 0.4 Å, S at 2.9 Å", "on_the_relaxed_bare_face": "each element's outermost atom lies at a depth of 0.0 Å for S, 0.3 Å for Bi and 5.4 Å for O", "hse06_gap_eV": 0.66, "r2scan_rvv10_gap_without_spin_orbit_coupling_eV": 1.16, "spin_orbit_coupling_included": true, "bare_ionisation_energy_eV": 5.41, "bare_electron_affinity_eV": 4.75}, "film": {"formula": "MgO2H2", "space_group": "P-3m1", "lattice_lengths_A": [3.12, 3.12, 4.574], "face": "(0001)", "cells_in_the_ending": 1, "outer_planes_before_relaxing": "H, O at 1.0 Å, Mg at 2.0 Å", "on_the_relaxed_bare_face": "each element's outermost atom lies at a depth of 0.0 Å for H, 1.0 Å for O and 2.0 Å for Mg", "note": "The lattice lengths are the unstrained crystal's, and the bare levels the strained film's.", "hse06_gap_eV": 6.54, "r2scan_rvv10_gap_without_spin_orbit_coupling_eV": 5.34, "spin_orbit_coupling_included": false, "bare_ionisation_energy_eV": 5.56, "bare_electron_affinity_eV": -0.98}, "fit": "9 cells of MgO₂H₂(0001) on 5 of Bi₂OS₂(001), with [1-100] along [110], in 78.0 Å² and 280 atoms; the film is strained by +3.4% and −0.5% in the plane and −0.2% along its normal", "values": {"valence_offset_eV": -0.69, "conduction_offset_eV": 5.19, "work_of_separation_J_per_m2": 0.33, "shortest_distance_across_A": 2.48, "interface_dipole_eV": -0.54, "alignment": "straddling (type I), with the lower conduction edge in Bi₂OS₂ and the higher valence edge in Bi₂OS₂"}, "standard_errors": {}, "definitions": {"valence_offset_eV": "The film's valence edge less the substrate's.", "conduction_offset_eV": "The film's conduction edge less the substrate's.", "work_of_separation_J_per_m2": "The energy to part the interface into two relaxed slabs, with the film still strained.", "shortest_distance_across_A": "The shortest distance between an atom of the substrate and one of the film.", "interface_dipole_eV": "How far joining raises the film's levels against the substrate's, from where a common vacuum level puts them."}, "search": ["the learned potential PET-MAD, with D3's dispersion, relaxed 32 placings, and has a work of separation of 0.37 J/m² for this one", "Bi₂OS₂ ends, before relaxing and in one cell of its face, in S, Bi at 0.4 Å, S at 2.9 Å", "MgO₂H₂ ends, before relaxing and in one cell of its face, in H, O at 1.0 Å, Mg at 2.0 Å"], "other_endings": [], "bonding": "shortest distance across 2.48 Å (H–S, the film's atom first); contacts within 1.17 times their covalent radii and 0.7 Å of both atoms' shortest: none", "structure": {"cell_A": [[3.951, 3.951, 0.0], [-11.852, 7.902, 0.0], [0.0, 0.0, 60.48]], "symbols": "S Bi S Bi O O Bi S Bi S S Bi S Bi O O Bi S Bi S S Bi S Bi O O Bi S Bi S S Bi S Bi O O Bi S Bi S S Bi S Bi O O Bi S Bi S S Bi S Bi O O Bi S Bi S S Bi S Bi O O Bi S Bi S S Bi S Bi O O Bi S Bi S S Bi S Bi O O Bi S Bi S S Bi S Bi O O Bi S Bi S H O Mg O H H O Mg O H H O Mg O H H O Mg O H H O Mg O H H O Mg O H H O Mg O H H O Mg O H H O Mg O H H O Mg O H H O Mg O H H O Mg O H H O Mg O H H O Mg O H H O Mg O H H O Mg O H H O Mg O H H O Mg O H H O Mg O H H O Mg O H H O Mg O H H O Mg O H H O Mg O H H O Mg O H H O Mg O H H O Mg O H H O Mg O H H O Mg O H H O Mg O H H O Mg O H H O Mg O H H O Mg O H H O Mg O H H O Mg O H H O Mg O H H O Mg O H", "substrate_atoms": 100, "positions_from_the_learned_potential_A": [[-7.9, 9.88, 7.9], [-5.93, 7.9, 8.25], [-5.93, 7.9, 10.73], [-7.9, 9.88, 12.07], [-7.9, 7.9, 13.32], [-5.93, 9.88, 13.32], [-5.93, 7.9, 14.58], [-7.9, 9.88, 15.93], [-7.9, 9.88, 18.43], [-5.93, 7.9, 18.79], [-7.9, 9.88, 21.77], [-5.93, 7.9, 22.13], [-5.93, 7.9, 24.64], [-7.9, 9.88, 25.99], [-7.9, 7.9, 27.24], [-5.93, 9.88, 27.24], [-5.93, 7.9, 28.5], [-7.9, 9.88, 29.84], [-7.9, 9.9, 32.31], [-5.92, 7.89, 32.67], [-3.95, 5.93, 7.9], [-1.98, 3.95, 8.25], [-1.97, 3.95, 10.73], [-3.95, 5.93, 12.07], [-3.95, 3.95, 13.32], [-1.98, 5.93, 13.32], [-1.98, 3.95, 14.58], [-3.95, 5.93, 15.93], [-3.95, 5.93, 18.43], [-1.98, 3.95, 18.79], [-3.95, 5.93, 21.77], [-1.98, 3.95, 22.13], [-1.98, 3.95, 24.64], [-3.95, 5.93, 25.99], [-3.95, 3.95, 27.24], [-1.98, 5.93, 27.24], [-1.98, 3.95, 28.5], [-3.95, 5.93, 29.83], [-3.95, 5.94, 32.31], [-1.97, 3.94, 32.67], [-7.9, 5.93, 7.9], [-1.98, 7.9, 8.25], [-5.93, 3.95, 10.73], [-7.9, 5.93, 12.07], [-3.95, 7.9, 13.32], [-5.93, 5.93, 13.32], [-1.98, 7.9, 14.58], [-7.9, 5.93, 15.93], [-7.9, 5.93, 18.43], [-1.98, 7.9, 18.79], [-7.9, 5.93, 21.77], [-1.98, 7.9, 22.13], [-1.98, 7.9, 24.64], [-7.9, 5.93, 25.99], [-3.95, 7.9, 27.24], [-5.93, 5.93, 27.24], [-1.98, 7.9, 28.5], [-7.9, 5.93, 29.83], [-7.9, 5.93, 32.3], [-1.97, 7.89, 32.63], [0.0, 1.98, 7.9], [-9.89, 7.9, 8.25], [-9.88, 7.9, 10.73], [-0.0, 1.98, 12.07], [0.0, 0.0, 13.32], [1.98, 1.98, 13.32], [-9.88, 7.9, 14.58], [-0.0, 1.98, 15.93], [-0.0, 1.98, 18.43], [-9.88, 7.9, 18.79], [-0.0, 1.98, 21.77], [-9.88, 7.9, 22.13], [-9.88, 7.9, 24.64], [-0.0, 1.98, 25.99], [0.0, 0.0, 27.24], [1.98, 1.98, 27.24], [-9.88, 7.9, 28.5], [0.0, 1.98, 29.84], [0.01, 1.99, 32.31], [-9.85, 7.9, 32.68], [0.0, 5.93, 7.9], [1.97, 3.95, 8.25], [1.98, 3.95, 10.73], [-0.0, 5.93, 12.07], [-0.0, 3.95, 13.32], [-1.98, 1.98, 13.32], [1.98, 3.95, 14.58], [-0.0, 5.93, 15.93], [-0.0, 5.93, 18.43], [1.98, 3.95, 18.79], [-0.0, 5.93, 21.77], [1.98, 3.95, 22.13], [1.98, 3.95, 24.64], [-0.0, 5.93, 25.99], [-0.0, 3.95, 27.24], [-1.98, 1.98, 27.24], [1.98, 3.95, 28.5], [0.0, 5.92, 29.83], [-0.01, 5.94, 32.3], [1.99, 3.95, 32.67], [-0.25, 2.99, 52.58], [-0.24, 3.01, 51.62], [0.19, 1.25, 50.61], [1.5, 2.56, 49.57], [1.52, 2.57, 48.61], [-0.25, 2.99, 47.99], [-0.24, 3.01, 47.02], [0.19, 1.25, 46.0], [1.5, 2.56, 44.97], [1.51, 2.57, 44.0], [-0.25, 2.99, 43.42], [-0.24, 3.01, 42.46], [0.19, 1.25, 41.43], [1.5, 2.56, 40.4], [1.53, 2.61, 39.44], [-0.25, 2.92, 38.82], [-0.24, 2.99, 37.86], [0.19, 1.25, 36.77], [1.5, 2.56, 35.8], [1.62, 2.76, 34.87], [-2.45, 5.18, 52.58], [-2.43, 5.2, 51.62], [-2.0, 3.44, 50.61], [-0.69, 4.75, 49.57], [-0.68, 4.77, 48.61], [-2.45, 5.19, 47.99], [-2.44, 5.2, 47.02], [-2.0, 3.44, 46.0], [-0.69, 4.75, 44.97], [-0.68, 4.76, 44.0], [-2.45, 5.19, 43.42], [-2.44, 5.2, 42.46], [-2.0, 3.44, 41.43], [-0.69, 4.75, 40.4], [-0.71, 4.72, 39.44], [-2.49, 5.24, 38.81], [-2.44, 5.21, 37.85], [-2.01, 3.43, 36.84], [-0.7, 4.74, 35.82], [-0.86, 4.57, 34.89], [0.63, 6.06, 52.58], [0.64, 6.08, 51.62], [1.07, 4.32, 50.61], [-1.57, 1.68, 49.57], [-1.56, 1.69, 48.61], [0.62, 6.07, 47.99], [0.63, 6.08, 47.02], [1.07, 4.32, 46.0], [-1.57, 1.68, 44.97], [-1.56, 1.69, 44.0], [0.62, 6.07, 43.42], [0.63, 6.08, 42.46], [1.07, 4.32, 41.43], [-1.57, 1.68, 40.4], [-1.6, 1.68, 39.44], [0.55, 6.04, 38.82], [0.62, 6.07, 37.86], [1.06, 4.31, 36.82], [-1.59, 1.68, 35.82], [-1.69, 1.59, 34.87], [-4.64, 7.38, 52.58], [-4.63, 7.4, 51.62], [-4.2, 5.64, 50.61], [-2.89, 6.95, 49.57], [-2.87, 6.96, 48.61], [-4.64, 7.38, 47.99], [-4.63, 7.4, 47.02], [-4.2, 5.64, 46.0], [-2.89, 6.95, 44.97], [-2.88, 6.96, 44.0], [-4.64, 7.38, 43.42], [-4.63, 7.4, 42.46], [-4.2, 5.64, 41.43], [-2.89, 6.95, 40.4], [-2.85, 6.99, 39.44], [-4.61, 7.34, 38.81], [-4.62, 7.39, 37.85], [-4.19, 5.64, 36.76], [-2.88, 6.95, 35.79], [-2.7, 7.14, 34.86], [-5.52, 4.3, 52.58], [-5.51, 4.33, 51.62], [-1.13, 6.51, 50.61], [-3.77, 3.87, 49.57], [-3.75, 3.89, 48.61], [-5.52, 4.31, 47.99], [-5.51, 4.32, 47.02], [-1.13, 6.51, 46.0], [-3.77, 3.88, 44.97], [-3.75, 3.89, 44.0], [-5.52, 4.31, 43.42], [-5.51, 4.32, 42.46], [-1.13, 6.51, 41.43], [-3.77, 3.88, 40.4], [-3.73, 3.88, 39.44], [-5.49, 4.34, 38.79], [-5.5, 4.33, 37.83], [-1.12, 6.51, 36.78], [-3.75, 3.87, 35.8], [-3.61, 3.88, 34.86], [-6.84, 9.57, 52.58], [-6.82, 9.59, 51.62], [-6.39, 7.83, 50.61], [-5.08, 9.14, 49.57], [-5.07, 9.16, 48.61], [-6.84, 9.58, 47.99], [-6.83, 9.59, 47.02], [-6.39, 7.83, 46.0], [-5.08, 9.14, 44.97], [-5.07, 9.15, 44.0], [-6.84, 9.58, 43.42], [-6.83, 9.59, 42.46], [-6.39, 7.83, 41.43], [-5.08, 9.14, 40.4], [-5.11, 9.13, 39.44], [-6.9, 9.57, 38.82], [-6.84, 9.59, 37.86], [-6.4, 7.82, 36.83], [-5.1, 9.14, 35.82], [-5.27, 8.98, 34.89], [-7.71, 6.5, 52.58], [-7.7, 6.52, 51.62], [-3.32, 8.71, 50.61], [-5.96, 6.07, 49.57], [-5.95, 6.08, 48.61], [-7.72, 6.51, 47.99], [-7.71, 6.52, 47.02], [-3.32, 8.71, 46.0], [-5.96, 6.07, 44.97], [-5.95, 6.08, 44.0], [-7.72, 6.51, 43.42], [-7.71, 6.52, 42.46], [-3.32, 8.71, 41.43], [-5.96, 6.07, 40.4], [-5.96, 6.09, 39.44], [-7.74, 6.45, 38.82], [-7.71, 6.5, 37.86], [-3.32, 8.71, 36.79], [-5.97, 6.08, 35.8], [-5.96, 6.21, 34.85], [2.82, 3.86, 52.58], [2.83, 3.89, 51.62], [-8.59, 10.03, 50.61], [-7.28, 11.34, 49.57], [-7.26, 11.35, 48.61], [2.82, 3.87, 47.99], [2.83, 3.88, 47.02], [-8.59, 10.03, 46.0], [-7.28, 11.34, 44.97], [-7.27, 11.35, 44.0], [2.82, 3.87, 43.42], [2.83, 3.88, 42.46], [-8.59, 10.03, 41.43], [-7.28, 11.34, 40.4], [-7.23, 11.36, 39.44], [2.87, 3.87, 38.81], [2.84, 3.88, 37.85], [-8.59, 10.03, 36.77], [-7.27, 11.34, 35.8], [-11.02, 7.5, 34.87], [-9.91, 8.69, 52.58], [-9.9, 8.72, 51.62], [-9.47, 6.95, 50.61], [-8.16, 8.26, 49.57], [-8.14, 8.28, 48.61], [-9.91, 8.7, 47.99], [-9.9, 8.71, 47.02], [-9.47, 6.95, 46.0], [-8.16, 8.27, 44.97], [-8.14, 8.28, 44.0], [-9.91, 8.7, 43.42], [-9.9, 8.71, 42.46], [-9.47, 6.95, 41.43], [-8.16, 8.27, 40.4], [-8.16, 8.25, 39.44], [-9.93, 8.75, 38.81], [-9.9, 8.72, 37.85], [-9.47, 6.95, 36.82], [-8.16, 8.25, 35.82], [-8.25, 8.15, 34.87]], "relaxed_positions_A": [[-7.9, 9.88, 7.9], [-5.93, 7.9, 8.25], [-5.93, 7.9, 10.73], [-7.9, 9.88, 12.07], [-7.9, 7.9, 13.32], [-5.93, 9.88, 13.32], [-5.93, 7.9, 14.58], [-7.9, 9.88, 15.93], [-7.9, 9.88, 18.43], [-5.93, 7.9, 18.79], [-7.9, 9.88, 21.77], [-5.93, 7.9, 22.13], [-5.93, 7.9, 24.64], [-7.9, 9.88, 25.99], [-7.9, 7.9, 27.24], [-5.93, 9.88, 27.24], [-5.93, 7.9, 28.5], [-7.9, 9.88, 29.84], [-7.9, 9.89, 32.33], [-5.93, 7.89, 32.61], [-3.95, 5.93, 7.9], [-1.98, 3.95, 8.25], [-1.97, 3.95, 10.73], [-3.95, 5.93, 12.07], [-3.95, 3.95, 13.32], [-1.98, 5.93, 13.32], [-1.98, 3.95, 14.58], [-3.95, 5.93, 15.93], [-3.95, 5.93, 18.43], [-1.98, 3.95, 18.79], [-3.95, 5.93, 21.77], [-1.98, 3.95, 22.13], [-1.98, 3.95, 24.64], [-3.95, 5.93, 25.99], [-3.95, 3.95, 27.24], [-1.98, 5.93, 27.24], [-1.98, 3.95, 28.5], [-3.95, 5.93, 29.84], [-3.94, 5.94, 32.33], [-1.97, 3.94, 32.61], [-7.9, 5.93, 7.9], [-1.98, 7.9, 8.25], [-5.93, 3.95, 10.73], [-7.9, 5.93, 12.07], [-3.95, 7.9, 13.32], [-5.93, 5.93, 13.32], [-1.98, 7.9, 14.58], [-7.9, 5.93, 15.93], [-7.9, 5.93, 18.43], [-1.98, 7.9, 18.79], [-7.9, 5.93, 21.77], [-1.98, 7.9, 22.13], [-1.98, 7.9, 24.64], [-7.9, 5.93, 25.99], [-3.95, 7.9, 27.24], [-5.93, 5.93, 27.24], [-1.98, 7.9, 28.5], [-7.9, 5.93, 29.83], [-7.9, 5.93, 32.32], [-1.97, 7.89, 32.57], [0.0, 1.98, 7.9], [-9.89, 7.9, 8.25], [-9.88, 7.9, 10.73], [0.0, 1.98, 12.07], [0.0, 0.0, 13.32], [1.98, 1.98, 13.32], [-9.88, 7.9, 14.58], [0.0, 1.98, 15.93], [0.0, 1.98, 18.43], [-9.88, 7.9, 18.79], [0.0, 1.98, 21.77], [-9.88, 7.9, 22.13], [-9.88, 7.9, 24.64], [0.0, 1.98, 25.99], [0.0, 0.0, 27.24], [1.98, 1.98, 27.24], [-9.88, 7.9, 28.5], [0.0, 1.98, 29.84], [0.01, 1.98, 32.33], [-9.87, 7.89, 32.61], [0.0, 5.93, 7.9], [1.97, 3.95, 8.25], [1.98, 3.95, 10.73], [0.0, 5.93, 12.07], [0.0, 3.95, 13.32], [-1.98, 1.98, 13.32], [1.98, 3.95, 14.58], [0.0, 5.93, 15.93], [0.0, 5.93, 18.43], [1.98, 3.95, 18.79], [0.0, 5.93, 21.77], [1.98, 3.95, 22.13], [1.98, 3.95, 24.64], [0.0, 5.93, 25.99], [0.0, 3.95, 27.24], [-1.98, 1.98, 27.24], [1.98, 3.95, 28.5], [0.0, 5.92, 29.84], [-0.0, 5.93, 32.32], [1.98, 3.95, 32.6], [-0.25, 2.99, 52.55], [-0.24, 3.01, 51.59], [0.19, 1.25, 50.58], [1.5, 2.56, 49.55], [1.52, 2.57, 48.59], [-0.25, 2.99, 47.96], [-0.24, 3.0, 47.0], [0.19, 1.25, 45.97], [1.5, 2.56, 44.94], [1.51, 2.57, 43.97], [-0.25, 2.99, 43.4], [-0.24, 3.0, 42.43], [0.19, 1.25, 41.4], [1.5, 2.56, 40.38], [1.54, 2.61, 39.42], [-0.25, 2.92, 38.81], [-0.25, 2.98, 37.85], [0.19, 1.24, 36.77], [1.5, 2.56, 35.77], [1.62, 2.8, 34.85], [-2.45, 5.18, 52.55], [-2.43, 5.2, 51.59], [-2.0, 3.44, 50.58], [-0.69, 4.75, 49.55], [-0.68, 4.77, 48.59], [-2.45, 5.19, 47.96], [-2.44, 5.2, 47.0], [-2.0, 3.44, 45.97], [-0.69, 4.75, 44.94], [-0.68, 4.76, 43.97], [-2.45, 5.19, 43.4], [-2.44, 5.2, 42.43], [-2.0, 3.44, 41.4], [-0.69, 4.75, 40.38], [-0.71, 4.72, 39.41], [-2.49, 5.25, 38.79], [-2.45, 5.21, 37.83], [-2.01, 3.43, 36.85], [-0.69, 4.74, 35.79], [-0.88, 4.55, 34.87], [0.63, 6.06, 52.55], [0.64, 6.08, 51.59], [1.07, 4.32, 50.58], [-1.57, 1.68, 49.55], [-1.56, 1.69, 48.59], [0.63, 6.07, 47.96], [0.64, 6.08, 47.0], [1.07, 4.32, 45.97], [-1.57, 1.68, 44.94], [-1.56, 1.69, 43.97], [0.63, 6.07, 43.4], [0.64, 6.08, 42.43], [1.07, 4.32, 41.4], [-1.57, 1.68, 40.38], [-1.6, 1.68, 39.41], [0.55, 6.04, 38.81], [0.61, 6.07, 37.85], [1.06, 4.31, 36.83], [-1.59, 1.68, 35.8], [-1.7, 1.57, 34.85], [-4.64, 7.38, 52.55], [-4.63, 7.4, 51.59], [-4.2, 5.64, 50.58], [-2.89, 6.95, 49.55], [-2.87, 6.96, 48.59], [-4.64, 7.38, 47.96], [-4.63, 7.39, 47.0], [-4.2, 5.64, 45.97], [-2.89, 6.95, 44.94], [-2.88, 6.96, 43.97], [-4.64, 7.38, 43.4], [-4.63, 7.39, 42.43], [-4.2, 5.64, 41.4], [-2.89, 6.95, 40.38], [-2.84, 7.0, 39.42], [-4.59, 7.34, 38.79], [-4.62, 7.38, 37.83], [-4.19, 5.64, 36.76], [-2.88, 6.95, 35.75], [-2.67, 7.17, 34.84], [-5.52, 4.3, 52.55], [-5.51, 4.33, 51.59], [-1.13, 6.51, 50.58], [-3.76, 3.87, 49.55], [-3.75, 3.89, 48.59], [-5.52, 4.31, 47.96], [-5.51, 4.32, 47.0], [-1.13, 6.51, 45.97], [-3.76, 3.88, 44.94], [-3.75, 3.88, 43.97], [-5.52, 4.31, 43.4], [-5.51, 4.32, 42.43], [-1.13, 6.51, 41.4], [-3.76, 3.88, 40.38], [-3.73, 3.88, 39.41], [-5.48, 4.34, 38.77], [-5.5, 4.33, 37.81], [-1.13, 6.51, 36.78], [-3.75, 3.87, 35.78], [-3.58, 3.88, 34.84], [-6.84, 9.57, 52.55], [-6.82, 9.59, 51.59], [-6.39, 7.83, 50.58], [-5.08, 9.14, 49.55], [-5.07, 9.16, 48.59], [-6.84, 9.58, 47.96], [-6.83, 9.59, 47.0], [-6.39, 7.83, 45.97], [-5.08, 9.14, 44.94], [-5.07, 9.15, 43.97], [-6.84, 9.58, 43.4], [-6.83, 9.59, 42.43], [-6.39, 7.83, 41.4], [-5.08, 9.14, 40.38], [-5.11, 9.13, 39.41], [-6.91, 9.58, 38.81], [-6.85, 9.59, 37.85], [-6.4, 7.82, 36.85], [-5.1, 9.14, 35.79], [-5.29, 8.95, 34.87], [-7.71, 6.5, 52.55], [-7.7, 6.52, 51.59], [-3.32, 8.71, 50.58], [-5.96, 6.07, 49.55], [-5.94, 6.08, 48.59], [-7.72, 6.51, 47.96], [-7.71, 6.52, 47.0], [-3.32, 8.71, 45.97], [-5.96, 6.07, 44.94], [-5.95, 6.08, 43.97], [-7.72, 6.51, 43.4], [-7.71, 6.52, 42.43], [-3.32, 8.71, 41.4], [-5.96, 6.07, 40.38], [-5.95, 6.1, 39.41], [-7.74, 6.44, 38.81], [-7.72, 6.5, 37.85], [-3.33, 8.7, 36.79], [-5.97, 6.08, 35.78], [-5.97, 6.23, 34.84], [2.82, 3.86, 52.55], [2.83, 3.89, 51.59], [-8.59, 10.03, 50.58], [-7.28, 11.34, 49.55], [-7.26, 11.35, 48.59], [2.82, 3.87, 47.96], [2.83, 3.88, 47.0], [-8.59, 10.02, 45.97], [-7.28, 11.34, 44.94], [-7.26, 11.35, 43.97], [2.82, 3.87, 43.4], [2.83, 3.88, 42.43], [-8.59, 10.02, 41.4], [-7.28, 11.34, 40.38], [-7.22, 11.36, 39.42], [2.89, 3.87, 38.79], [2.84, 3.88, 37.83], [-8.59, 10.02, 36.78], [-7.27, 11.34, 35.77], [-10.98, 7.51, 34.85], [-9.91, 8.69, 52.55], [-9.9, 8.72, 51.59], [-9.47, 6.95, 50.58], [-8.15, 8.26, 49.55], [-8.14, 8.28, 48.59], [-9.91, 8.7, 47.96], [-9.9, 8.71, 47.0], [-9.47, 6.95, 45.97], [-8.15, 8.27, 44.94], [-8.14, 8.27, 43.97], [-9.91, 8.7, 43.4], [-9.9, 8.71, 42.43], [-9.47, 6.95, 41.4], [-8.15, 8.27, 40.38], [-8.16, 8.24, 39.41], [-9.93, 8.77, 38.79], [-9.91, 8.72, 37.83], [-9.48, 6.94, 36.83], [-8.16, 8.25, 35.8], [-8.25, 8.14, 34.85]], "largest_force_eV_per_A": 0.034}, "notes_on_the_results": {"warnings": ["The comparison with measurements had no search of the whole zone, and took every spin–orbit shift from r²SCAN, so it doesn't test how the edges of Bi₂OS₂ are found here."]}, "run_times": ["structure search with the learned potential PET-MAD and D3 (280 atoms): 787 s on 16 vCPUs (AMD EPYC).", "r²SCAN+rVV10 potentials and edges of a bulk crystal in our DFT code, 2 runs (5 to 10 atoms): 3 to 5 s each on 16 vCPUs (AMD EPYC).", "HSE06 band edges of a bulk crystal in our DFT code, 2 runs (5 to 10 atoms): 7 to 9 s each on 16 vCPUs (AMD EPYC).", "r²SCAN+rVV10 relaxation of a slab in our DFT code, 3 runs (100 to 280 atoms): 159 to 872 s each on 16 vCPUs (AMD EPYC, Intel Xeon).", "r²SCAN+rVV10 single point of a slab in our DFT code, 3 runs (100 to 280 atoms): 60 to 358 s each on 16 vCPUs (Intel Xeon).", "HSE06 band edges of Bi₂OS₂, at listed points and over the zone, in our DFT code (10 atoms): 23 s on 16 vCPUs (Intel Xeon).", "HSE06 band edges of Bi₂OS₂ over the zone, without and with spin–orbit coupling, each started from r²SCAN, in our DFT code (10 atoms): 63 s on 16 vCPUs (Intel Xeon).", "HSE06 band edges of MgO₂H₂, at listed points and over the zone, in our DFT code (5 atoms): 18 s on 16 vCPUs (Intel Xeon)."]}